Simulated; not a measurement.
{"series": "Single impacts of Cl on a rearranged form of amorphous SiO₂ with F, along the normal, aimed at point 1 of an evenly scattered sequence", "what_changes": "the impact's energy", "about": "These values are gathered from the members' own records, and the series may have further members that aren't given here. A pair of members is compared in the methods that have both. The methods disagree on it if two put it in opposite orders, each by more than any stated margin, and it's otherwise too close to tell if one is within that margin. Signs are counted likewise. A percentage is null where the mean size is within the margin. Agreement between methods doesn't show that they're right.", "quantities": [{"quantity": "the share of its energy that the projectile takes away, in %", "methods_and_checks": ["Each value is from one trajectory of a neutral atom into a slab at rest, by Born–Oppenheimer dynamics in VASP in the functional that is named. It hasn't been checked against measurements. The periodic cells are small, which can change what leaves and the damage. Such cells were tested against much larger ones with Ar, on a learned potential. Where either cell lost an atom off its top, both lost as many in about 70%. The counts of broken bonds differed by 28% of their mean. Bonds are judged by distance."], "members": [{"member": "5 eV", "note": "In r²SCAN: The Cl is reflected, and keeps 1.17 eV (23.4% of its energy). Nothing else leaves within 412 fs. No bond is left broken or new. Its own record lists a doubt.", "r²SCAN": 23.4}, {"member": "25 eV", "note": "In r²SCAN: The Cl hasn't left by the end, when it's 0.9 Å beneath the host's top, with 0.1 eV of kinetic energy. Nothing leaves within 246 fs. The impact reaches the slab's back, so the slab wasn't relaxed. Its own record lists a doubt.", "r²SCAN": 0.0}]}, {"quantity": "the projectile's greatest depth beneath the host's highest atom, in Å", "methods_and_checks": ["Each value is from one trajectory of a neutral atom into a slab at rest, by Born–Oppenheimer dynamics in VASP in the functional that is named. It hasn't been checked against measurements."], "members": [{"member": "5 eV", "note": "Its own record lists a doubt.", "r²SCAN": 1.0}, {"member": "25 eV", "note": "Its own record lists a doubt.", "r²SCAN": 1.89}]}, {"quantity": "the greatest kinetic energy of any of the slab's atoms, in eV", "methods_and_checks": ["Each value is from one trajectory of a neutral atom into a slab at rest, by Born–Oppenheimer dynamics in VASP in the functional that is named. It hasn't been checked against measurements."], "members": [{"member": "5 eV", "note": "Its own record lists a doubt.", "r²SCAN": 2.77}, {"member": "25 eV", "note": "Its own record lists a doubt.", "r²SCAN": 15.01}]}, {"quantity": "the potential energy at the step with the greatest force on the projectile, in eV", "methods_and_checks": ["Single points in VASP on structures from one r²SCAN trajectory for each member, counted from the slab at rest and the projectile far away. All the methods share those structures, and what an impact leaves is partly chance, so their agreement doesn't make a jump between members a trend. No such energy has been checked against a measurement."], "members": [{"member": "5 eV", "note": "Its own record lists a doubt.", "r²SCAN": 2.13, "r²SCAN+rVV10": 2.01, "PBEsol": 1.76, "RPBE": 2.38}, {"member": "25 eV", "note": "Its own record lists a doubt.", "r²SCAN": 8.63, "r²SCAN+rVV10": 8.49, "PBEsol": 7.92, "RPBE": 8.92}], "agreement": {"margin": 0.2, "all methods": {"on_each_member's_sign": {"agree": 2, "disagree": 0}, "on_each_pair's_order": {"agree": 1, "disagree": 0}}, "r²SCAN+rVV10 against r²SCAN": {"on_each_member's_sign": {"agree": 2, "disagree": 0}, "on_each_pair's_order": {"agree": 1, "disagree": 0}, "mean_difference": -0.13, "mean_absolute_difference_as_percent_of_the_mean_size": 2.4, "mean_absolute_difference_in_changes_between_members_as_percent_of_their_mean_size": 0.3}, "PBEsol against r²SCAN": {"on_each_member's_sign": {"agree": 2, "disagree": 0}, "on_each_pair's_order": {"agree": 1, "disagree": 0}, "mean_difference": -0.54, "mean_absolute_difference_as_percent_of_the_mean_size": 10.0, "mean_absolute_difference_in_changes_between_members_as_percent_of_their_mean_size": 5.2}, "RPBE against r²SCAN": {"on_each_member's_sign": {"agree": 2, "disagree": 0}, "on_each_pair's_order": {"agree": 1, "disagree": 0}, "mean_difference": 0.27, "mean_absolute_difference_as_percent_of_the_mean_size": 5.0, "mean_absolute_difference_in_changes_between_members_as_percent_of_their_mean_size": 0.6}}}]}